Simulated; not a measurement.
{"formula": "FrLiPo", "space_group": "P4/nmm", "property": "band gap", "method": {"name": "HSE06, without phonons or spin–orbit coupling, but for the values that name the coupling", "program": "dft", "known_error": "We have no test against measurement on compounds of Po or At, and in our tests on 56 of Tl, Pb or Bi, HSE06 without spin–orbit coupling missed the measured gap by 0.5 eV on average, and was usually too wide."}, "notes": ["The change that spin–orbit coupling makes to the gap is from HSE06 made self-consistent with it.", "The gap with the coupling is the one to compare with measurement.", "In our tests on 16 gaps under 4 eV, HSE06 with the coupling was 0.2 eV narrower than measured on average, and it can be 1 eV narrower in an ionic crystal.", "The remaining notes are on the crystal's structure and ground state.", "Nearly all the compounds of Fr and Po from which the hull is built are copies of like elements' compounds, so a missing competing phase is likelier than usual."], "structure": {"origin_choice": 2, "cell": {"a": 5.168, "c": 8.56}, "sites": [["Fr", "2c", 0.25, 0.25, 0.3452], ["Li", "2a", 0.75, 0.25, 0], ["Po", "2c", 0.25, 0.25, 0.827]], "relaxed_in": "r²SCAN+rVV10", "starting_structure": "a guess, made by putting other elements into another crystal's structure, with its cell estimated from like compounds, by learned potentials and a fit to DFT's volumes"}, "values": {"band_gap_eV": 1.87, "gap_type": "indirect", "valence_top_at": "Z", "conduction_bottom_at": "Γ", "least_direct_gap_eV": 1.97, "least_direct_gap_at": "Γ", "band_gap_with_spin_orbit_eV": 1.06, "least_direct_gap_with_spin_orbit_eV": 1.2}, "ground_state": {"method": "r²SCAN+rVV10", "program": "dft", "energy_above_hull_meV_per_atom": 0, "band_gap_eV": 1.69, "band_gap_with_spin_orbit_eV": 0.98, "magnetic_order": "none"}, "run_times": {"this_property": ["HSE06 single point with band energies, 2 runs (6 atoms): 11 s (18 k-points, bands at 1 k-point) and 21 s (75 k-points, bands at 3 k-points) on 16 vCPUs (Intel Xeon).", "HSE06+SOC single point with band energies (6 atoms, 18 k-points, bands at 1 k-point): 1.9 min on 32 vCPUs (Intel Xeon).", "Together these used 69 vCPU-minutes."]}}